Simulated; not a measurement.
{"reaction": "In(CH3)2(NH2) + NH3 → In(CH3)(NH2)2 + CH4", "what": "Protolysis in the gas: the NH2 of NH3 takes the place of CH3 on In, and that leaves with its H.", "about": "One reaction of two uncharged molecules in the gas. The first is a precursor for atomic layer or chemical vapour deposition, a fragment of one or the product of its earlier exchanges, and the other a co-reactant, etchant, by-product or radical that it may meet. Such reactions run where doses overlap, and are only analogues of those on a surface. The reaction was listed by rule, so the same pair may react faster in another way, and its molecules may never have been made. Each is taken as a monomer, though some, such as BH3 and many of Al's, dimerise. Formulas show which atoms are joined, and no multiple bonds.", "method": {"program": "PySCF 2.15.1, in Gaussian basis sets with density fitting. Elements beyond Kr have scalar-relativistic core potentials, and lighter ones no relativity.", "search": "The learned potential OrbMol-v2 searched each molecule's shapes, conformers and spins. It sought the path from random guesses with the bonds half made, and by drawing the free molecules together, and followed each saddle down on both sides. Isomers of one complex are taken to interconvert freely.", "structures": "The lowest few forms of each molecule and the lowest path's saddles were relaxed in ωB97X-D3(BJ), in def2-TZVP with def2-SVP on C and H. So were that path's intermediates, and the reactants' complex and the deepest one where the potential binds them by over 34 kJ/mol, in one whole spin. That functional also gave the harmonic vibrations (by finite differences), the dipoles, the Mayer bond orders and the Hirshfeld charges, whose free atoms are spherical, spin-restricted Hartree–Fock ones.", "energies": "Single points on those structures in def2-TZVPD, with no counterpoise correction. ωB97M-V is the main method, and each molecule has the spin that is lowest in it. Open shells are unrestricted, and so is a singlet saddle, pair's complex or molecule with a partly filled d shell, where ωB97X-D3(BJ) finds that lower. Those states were tested for stability only in that functional, from which the others start. The d⁰ molecules of Cr, Ru and Os were tested too, unless a doubt says otherwise, but are taken as open shells only where all four functionals prefer that by 8 kJ/mol or more, since exact exchange favours it. Other singlet molecules are restricted and untested. r²SCAN has no exact exchange, and usually puts barriers too low. Spin–orbit coupling is left out, but for the levels of free O, OH and halogen atoms, which are from separate first-order PBE0 runs in our DFT code.", "CCSD(T)": "On restricted Hartree–Fock orbitals with a frozen core, in def2-TZVPP, plus MP2's change on going to def2-QZVPP. It isn't extrapolated to a complete basis. Transition metals' outer s and p shells, and the d shells of Ga to Br and In to I, are correlated in these valence bases with no counterpoise correction, which overbinds their saddles and complexes (by up to 26 kJ/mol, or 39%, in a few tests in MP2).", "thermal_terms": "Ideal gases at 1 bar, of rigid rotors with unscaled harmonic vibrations, each in one conformer. The entropy of modes under about 100 cm⁻¹ is damped by Grimme's formula. All the methods share these terms.", "rates": "Transition-state theory from the free reactants over each saddle, with Eckart's tunnelling. That is in series with their meeting, as hard spheres 5 Å across, and with the products' parting, by detailed balance with such a meeting (or for a single product, with its falling apart at kT/h). They're forward rates, in the limit of high pressure, with any complex in a steady state. An error of 10 kJ/mol changes one eightfold at 300 °C. The shared entropies' error can be tenfold too, and isn't in the spread."}, "known_errors": ["Against measurements on small molecules, ωB97M-V missed three of our five marks. Its reaction enthalpies are off by 7 kJ/mol on average (8%) in 27 cases with no transition metal, which passed, and by 20 (24%) in 14 with one, which missed. Its 16 rates of abstraction are off threefold on average, which passed. Its 12 other rates are off twentyfold, and their changes between like cases by 106%, which missed. The worst are its only two of transition metals: Ti(NMe2)4 with NH3 is ten million times too slow, for no known reason, and Fe(CO)4 with H2, which changes spin, 20,000 times too fast. Its 20 activation energies are off by 7 kJ/mol (42%), which missed. In that order CCSD(T), which lacks that Ti case, is off by 6%, 16%, elevenfold, eightfold and 21%. Four more cases have no calculated rate. Nearly all the rates are of silanes and germanes, and none is of Mo, W, Ru, Rh or Ir, nor of an exchange between centres, a silylation, an addition to an oxo or a transfer of O.", "In 47 random cases with a rate, most of them small, a separate search from other random starts gave one over ten times higher in 1 (2%), by 300,000 times, and over ten times lower in 2.", "DFT refines only the potential's lowest saddle for a stage, unless that fails. "], "molecules": {"In(CH3)2(NH2)": {"spin": "singlet", "reacting_bonds": ["In–C 2.14 Å, order 1.05"], "charges_e": ["In +0.61"], "dipole_D": 0.37, "symmetry_number": 2}, "NH3": {"spin": "singlet", "reacting_bonds": ["H–N 1.01 Å, order 1.00"], "dipole_D": 1.7, "symmetry_number": 3}, "In(CH3)(NH2)2": {"spin": "singlet", "reacting_bonds": ["In–N 2.02 Å, order 1.04"], "charges_e": ["In +0.65"], "dipole_D": 1.33, "symmetry_number": 1}, "CH4": {"spin": "singlet", "reacting_bonds": ["H–C 1.10 Å, order 1.00"], "dipole_D": 0.0, "symmetry_number": 12}}, "reaction_enthalpy_at_298_K_kJ_mol": {"ωB97M-V": -31.6, "PW6B95-D3(BJ)": -32.4, "PBE0-D3(BJ)": -28.9, "r²SCAN-D4": -33.4, "CCSD(T)": -32.8, "range": "4.5 kJ/mol, 14% of their mean size", "signs": "agree"}, "of_which_zero_point_kJ_mol": -0.5, "reaction_entropy_at_298_K_J_mol_K": -8.8, "ωB97M-V_reaction_free_energy_at_1_bar_kJ_mol": {"100 °C": -28.7, "200 °C": -28.4, "300 °C": -28.1, "400 °C": -28.0}, "paths": [{"whole_spin": "singlet", "tries": 176, "path": "The lowest found. A lower one may exist.", "stages": [{"saddle_between": "the reactants' complex and the products' complex, by descents on the potential, whose saddle is like this one", "imaginary_mode_cm-1": "1594i", "enthalpy_over_the_free_reactants_at_298_K_kJ_mol": {"ωB97M-V": 90.9, "PW6B95-D3(BJ)": 92.2, "PBE0-D3(BJ)": 80.1, "r²SCAN-D4": 72.5, "CCSD(T)": 87.7, "range": "19.7 kJ/mol, 23% of their mean size", "signs": "agree"}, "of_which_zero_point_kJ_mol": -4.7, "entropy_at_298_K_J_mol_K": -150.3, "parting": ["In–C 2.46 Å, order 0.49", "H–N 1.32 Å, order 0.42"], "forming": ["In–N 2.19 Å, order 0.56", "H–C 1.44 Å, order 0.48"], "charge_on_the_first_reactants_atoms_e": 0.03, "structure_Å": "In 0.00 0.00 0.00; C -0.71 -0.80 1.84; H -0.72 -1.90 1.81; H -1.74 -0.45 2.03; H -0.08 -0.48 2.68; C -0.44 2.42 -0.11; H 0.06 3.07 -0.85; H -1.33 2.94 0.28; H 0.26 2.38 0.76; N 1.76 -0.34 -0.96; H 2.57 -0.54 -0.37; H 2.04 0.36 -1.63; N -1.49 0.37 -1.56; H -1.22 0.22 -2.53; H -2.45 0.07 -1.45; H -1.10 1.48 -0.97"}], "lowest_complexes_found": [{"what": "the reactants' complex", "enthalpy_over_the_free_reactants_at_298_K_kJ_mol": {"ωB97M-V": -61.5, "PW6B95-D3(BJ)": -55.8, "PBE0-D3(BJ)": -60.9, "r²SCAN-D4": -62.6, "range": "6.8 kJ/mol, 11% of their mean size", "signs": "agree"}, "entropy_at_298_K_J_mol_K": -144.9, "parting": ["In–C 2.15 Å, order 1.04", "H–N 1.01 Å, order 0.97"], "forming": ["In–N 2.39 Å, order 0.28", "H–C 3.48 Å, order 0.00"], "charge_on_the_first_reactants_atoms_e": -0.19}]}], "rates": {"°C": [100, 200, 300, 400], "log10_rate_constant_cm3_per_molecule_and_s": {"ωB97M-V": [-26.0, -23.6, -21.8, -20.5], "PW6B95-D3(BJ)": [-26.2, -23.7, -22.0, -20.6], "PBE0-D3(BJ)": [-24.5, -22.4, -20.9, -19.7], "r²SCAN-D4": [-23.5, -21.6, -20.2, -19.1], "CCSD(T)": [-25.6, -23.2, -21.5, -20.3], "range": [2.7, 2.1, 1.8, 1.5]}, "ωB97M-V_log10_chance_per_collision": [-16.8, -14.4, -12.7, -11.4], "ωB97M-V_limited_at_300_°C_by": "a saddle", "ωB97M-V_tunnelling_factor_at_the_highest_saddle": [8.8, 3.2, 2.1, 1.7]}, "run_times": ["search over shapes, conformers and spins, with the learned potential OrbMol-v2, 4 runs (4 to 12 atoms): 9 to 36 s each on 4 vCPUs (AMD EPYC, Intel Xeon).", "ωB97X-D3(BJ) relaxations and vibrations, and single points in four functionals, in PySCF, 3 runs (4 to 12 atoms): 15 to 408 s each on 4 vCPUs (AMD EPYC).", "ωB97X-D3(BJ) relaxations and vibrations, and single points in four functionals, in PySCF (11 atoms): 290 s on 8 vCPUs (AMD EPYC).", "search for a reaction's path, with the learned potential OrbMol-v2, 2 runs (16 atoms): 363 to 432 s each on 16 vCPUs (AMD EPYC).", "ωB97X-D3(BJ) saddle search and vibrations, and single points in four functionals, in PySCF (16 atoms): 348 s on 8 vCPUs (AMD EPYC).", "ωB97X-D3(BJ) relaxation of a complex, its vibrations, and single points in four functionals, in PySCF (16 atoms): 438 s on 8 vCPUs (Intel Xeon).", "CCSD(T) in a triple-zeta basis, and MP2 in that and a quadruple-zeta one, in PySCF (16 atoms): 2,073 s on 16 vCPUs (AMD EPYC).", "CCSD(T) in a triple-zeta basis, and MP2 in that and a quadruple-zeta one, in PySCF, 2 runs (11 to 12 atoms): 532 to 590 s each on 8 vCPUs (AMD EPYC).", "CCSD(T) in a triple-zeta basis, and MP2 in that and a quadruple-zeta one, in PySCF, 2 runs (4 to 5 atoms): 7 to 8 s each on 4 vCPUs (AMD EPYC)."]}